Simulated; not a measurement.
{"property": "energy of slip along a plane", "host": "ZnS", "host_structure": "wurtzite", "slip": "slip by [0 0 0 1] on (1 0 -1 0)", "series": ["The slip by [0 0 0 1] on (1 0 -1 0) in wurtzite crystals", "Slip in wurtzite ZnS"], "definition": "It's the generalised stacking-fault energy: the excess over the perfect crystal, for each unit of area, as the crystal above a plane slips on that below. Its highest value is the unstable fault energy, and isn't a dislocation's Peierls barrier. On the straight path the atoms and the cell relax only along the normal. Its second half mirrors its first. No atom relaxes along the vector, and the plane keeps its smallest cell, so a lower route may exist. Where the plane has unlike gaps between its layers of atoms, the curve is for one of them, which the structure shows.", "method": "r²SCAN, with plane waves and PAW, in a leaning periodic cell of 28 atoms with no vacuum, and one slip plane in its 23 Å. The learned potential PET-MAD mapped 187 shifts, up to 2.2 Å to either side of the straight path. It found no route over 4% lower, and r²SCAN's top fell by under 2% when it was shaken and freed sideways. The plane waves faded out smoothly about a cutoff of 360 eV, with Gaussian smearing of 0.05 eV, and energies are taken to zero width. It was relaxed on 7×5×1 (generalised) k-points, and its energy is on 12×8×2 (generalised). The DFT code's search for lower electronic states ran on each final structure, and included magnetic ones. HSE06, PBEsol and LDA repeated the highest points as single points on r²SCAN's structures, at 300, 300 and 300 eV. The structures were scaled by 0.994 for PBEsol and 0.983 for LDA, which brings the pure host to that functional's own volume. HSE06 took the coarser mesh, and its energies add r²SCAN's change from that to the finer one. There is no spin–orbit coupling, and no vibration or temperature. Neighbours are listed out to 2.85 Å, or to 1.22 times the nearest one's distance if that is more.", "known_errors": "The energy of slip hasn't been checked against measurements. Cells half as long again moved six curves' tops by 0.3% on average. A search on a wider grid, with about four times the points, found no lower unbroken path for any of 20 curves drawn at random.", "doubts": ["Some of these results are doubtful; see the notes after them."], "geometry_r2SCAN": {"vector_in_the_printed_cells_ang": [0.0, -6.246, 0.0], "its_length_ang": 6.246, "gap_between_the_atomic_planes_ang": 2.198}, "straight_path": {"highest_energy_mJ_per_m2": {"r2SCAN": 1457, "HSE06": 1315, "PBEsol": 1432, "LDA": 1653}, "agreement": "The methods agree on the sign. They span 338, or 23% of their mean size.", "its_share_of_the_vector": 0.5, "steepest_slope_r2SCAN_GPa": 11.66, "curve_r2SCAN": {"share_of_the_vector": [0.062, 0.125, 0.188, 0.25, 0.312, 0.375, 0.438, 0.5], "energy_mJ_per_m2": [117, 456, 902, 1287, 1427, 1446, 1454, 1457], "restoring_stress_GPa": [5.99, 10.94, 10.98, 8.48, 0.99, 0.25, 0.14, 0.0], "expansion_along_the_normal_ang": [-0.01, -0.02, 0.09, 0.37, 1.74, 2.55, 2.54, 2.58], "gap_on_the_mesh_eV": [3.08, 2.74, 2.15, 1.69, 2.21, 2.35, 2.32, 2.3], "shortest_distance_across_the_plane_ang": ["Zn–S 2.30", "Zn–S 2.32", "Zn–S 2.42", "Zn–S 2.70", "S–S 3.95", "S–S 4.64", "S–S 4.60", "S–S 4.56"]}, "at_the_highest_point_r2SCAN": {"on_the_coarser_mesh_mJ_per_m2": 1458, "nearest_inequivalent_atoms": [{"element": "Zn", "height_ang": -2.92, "neighbours_ang": "2 S at 2.213, 1 S at 2.376", "bader_charge_e": 0.95}, {"element": "S", "height_ang": -2.49, "neighbours_ang": "2 Zn at 2.317, 1 Zn at 2.376", "bader_charge_e": -0.96}, {"element": "S", "height_ang": 2.07, "neighbours_ang": "2 Zn at 2.317, 1 Zn at 2.376", "bader_charge_e": -0.96}, {"element": "Zn", "height_ang": 2.49, "neighbours_ang": "2 S at 2.213, 1 S at 2.376", "bader_charge_e": 0.95}, {"element": "Zn", "height_ang": 3.13, "neighbours_ang": "2 S at 2.317, 1 S at 2.344, 1 S at 2.439", "bader_charge_e": 0.96}, {"element": "S", "height_ang": 3.3, "neighbours_ang": "2 Zn at 2.213, 1 Zn at 2.344, 1 Zn at 2.381", "bader_charge_e": -0.94}], "cell_ang": [[3.807, 0.0, 0.0], [0.0, 6.246, 0.0], [-1.903, -3.123, 25.661]], "atoms_ang": ["Zn 0.000 -0.009 -0.334", "S 0.000 3.900 -0.359", "Zn 1.903 3.115 0.723", "S 1.903 0.777 0.764", "Zn 1.903 -0.009 2.988", "S 1.903 3.900 2.930", "Zn 0.000 3.115 3.968", "S 0.000 0.777 4.080", "Zn 0.000 -0.009 6.390", "S 0.000 3.900 6.216", "Zn 1.903 3.115 7.026", "S 1.903 0.777 7.452", "Zn 1.903 3.115 12.441", "S 1.903 0.777 12.014", "Zn 0.000 -0.009 13.076", "S 0.000 3.900 13.250", "Zn 0.000 3.115 15.498", "S 0.000 0.777 15.386", "Zn 1.903 -0.009 16.479", "S 1.903 3.900 16.536", "Zn 1.903 3.115 18.743", "S 1.903 0.777 18.702", "Zn 0.000 -0.009 19.800", "S 0.000 -2.346 19.825", "Zn 0.000 3.115 22.027", "S 0.000 0.777 22.005", "Zn 1.903 -0.009 23.100", "S 1.903 -2.346 23.122"]}}, "perfect_crystal_r2SCAN": {"space_group": "P6_3mc (186)", "unstrained_cell_to_which_the_indices_refer": {"a_ang": 3.807, "b_ang": 3.807, "c_ang": 6.246, "alpha": 90.0, "beta": 90.0, "gamma": 120.0}, "bulk_modulus_at_fixed_shape_and_sites_GPa": 78, "unstrained_gap_eV": 2.78, "atoms": [{"element": "Zn", "neighbours_ang": "4 S at 2.335", "bader_charge_e": 0.98}, {"element": "S", "neighbours_ang": "4 Zn at 2.335", "bader_charge_e": -0.98}]}, "notes_on_the_results": {"doubts": ["A relaxation ended before it had converged.", "On the straight path the crystal came apart at 0.31, 0.38, 0.44 and 0.50 of the vector, so the energy there is that of two constrained faces, and no barrier to slip."]}, "run_times": ["r²SCAN relaxation of the perfect crystal, in the DFT code (4 atoms): 10 s on 8 vCPUs (AMD EPYC).", "a search of paths of slip on the learned potential PET-MAD (16 atoms): 72 s on 16 vCPUs (AMD EPYC).", "r²SCAN single points of the perfect crystal, in the DFT code (28 atoms): 162 s on 8 vCPUs (Intel Xeon).", "r²SCAN relaxations and single points along a slip, in the DFT code, 9 runs (28 atoms): 112 to 356 s each on 16 vCPUs (AMD EPYC, AMD EPYC 9755, Intel Xeon).", "HSE06 single points on r²SCAN's structures, in the DFT code (28 atoms): 226 s on 16 vCPUs (Intel Xeon).", "PBEsol search for the perfect crystal's volume, in the DFT code (4 atoms): 4 s on 8 vCPUs (AMD EPYC).", "PBEsol single points on r²SCAN's structures, in the DFT code (28 atoms): 59 s on 16 vCPUs (Intel Xeon).", "LDA search for the perfect crystal's volume, in the DFT code (4 atoms): 4 s on 8 vCPUs (AMD EPYC).", "LDA single points on r²SCAN's structures, in the DFT code (28 atoms): 46 s on 16 vCPUs (AMD EPYC 9755)."]}